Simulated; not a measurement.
{"material": "Pm-3m LuPd(100) on P4₂/mnm GeO₂(100)", "family": "metals on semiconductors and insulators", "design": {"substrate": "GeO2", "film": "LuPd", "fit": 1}, "method": "One abrupt interface between two stoichiometric slabs in vacuum, at 0 K, with the film strained to the substrate. Indices are on the axes of each space group's standard setting. Each crystal was relaxed beforehand in r²SCAN+rVV10 in VASP. The learned potential PET-MAD ranked its faces and endings, and with D3 chose the arrangement, and but for magnetic metals and some other magnets set the film's thinning and inner displacements and each slab's far face, which DFT holds as they are. r²SCAN+rVV10 in our DFT code (PAW, 480 eV, dipole correction) relaxed up to 6 Å on each side of the interface, and the same atoms of each slab alone, for up to three pairs of endings. The values are those of the pair with the highest work of separation less the cost of its two cuts, which is the potential's less what the bare slabs gain in DFT. Band edges are those of the unstrained bulk crystals in HSE06, plus any spin–orbit shift from r²SCAN in VASP, lined up by the atoms' potentials in each slab's middle, and followed to the interface along any field there.", "check_against_measurements": {"summary": "The barriers were compared with published measurements on 249 pairs, whatever face was measured and with a pair's two barriers related by its measured gap, and were 0.45 eV off for electrons and 0.53 for holes (root mean square), with the largest misses on wide gaps. Their differences between two substrates under one metal beat predicting none, though for electrons only narrowly without the gaps of over 5 eV, but those between two metals on one substrate didn't: they were 0.44 eV off against 0.38, though 70% of those measured at 0.2 eV or more had the right sign. The works were compared with those of 62 pairs, mostly from liquid drops on ceramics or glass and then raised by 28% (the median by which the solid metals' calculated surface energies exceed their liquids' measured surface tensions), and were 0.76 J/m² too high on average, most of all on nitrides, SiC and diamond, and their differences were worse than predicting none (1.04 against 0.54 J/m²). The dipole is unchecked. Where two metals' barriers were calculated to differ by 0.65 eV or more, the measured difference was typically a third of that, so a ranking of metals is the calculation's, and may not hold in real contacts. The 25 electron barriers that were calculated at 0.6 eV or less, with 1.5 eV or more for holes, were 0.5 eV too low on average. About a fifth of the library was added after this comparison: most of its magnets, ordered alloys and semimetals, every crystal of over 24 atoms, and those with Pr, Nd or a noble gas. Eleven electron barriers with those metals, seven of them Cr's, were then 0.77 eV off, or 0.43 without Cr on BN, which was 2.2 eV too low. Three more were stopped unfinished.", "properties": {"electron barrier": {"bar": "missed, with an error in a change of substrate of 0.63 eV, against a bar of 0.40 and 1.31 for predicting no change", "least_change_taken_as_resolved": "0.65 eV"}, "hole barrier": {"bar": "missed, with an error in a change of substrate of 0.80 eV, against a bar of 0.40 and 1.71 for predicting no change", "least_change_taken_as_resolved": "0.8 eV"}}, "failed": {"a barrier's change between two metals on one substrate": "an error of 0.44 eV, against a bar of 0.40 and 0.38 for predicting no change", "work of separation": "an error in a change of 1.04 J/m², against a bar of 0.45 and 0.54 for predicting no change"}}, "known_limit": "Against measurements of liquid metals on crystals with a gap, this method's works of separation did worse than predicting no change. They are those of ideal, clean faces, and can be many times the measured ones, above all on diamond, SiC and nitrides. Where our DFT code holds a lanthanide's 4f shell in the core, it uses pslibrary's PAW files with an added f projector. That projector was set by agreement with VASP, so a repeat in VASP isn't wholly independent.", "warnings": ["The 4f electrons of Lu are held in the core, as for a trivalent atom, by pslibrary's PAW files with an added f projector that was set by agreement with VASP.", "Nothing tests how far the two crystals would react in time, or whether this interface could be grown. Other faces, endings or oxygen contents can give very different values."], "caution": "Some of these results are doubtful; see the notes after them.", "substrate": {"formula": "GeO2", "space_group": "P4_2/mnm", "lattice_lengths_A": [4.4, 4.4, 2.875], "face": "(100)", "cells_in_the_ending": 1, "outer_planes_before_relaxing": "O, Ge at 0.9 Å, O at 1.7 Å, O at 2.2 Å", "on_the_relaxed_bare_face": "each element's outermost atom lies at a depth of 0.0 Å for O and 1.0 Å for Ge", "hse06_gap_eV": 3.75, "r2scan_rvv10_gap_without_spin_orbit_coupling_eV": 2.51, "spin_orbit_coupling_included": true, "bare_ionisation_energy_eV": 9.54, "bare_electron_affinity_eV": 5.79}, "film": {"formula": "LuPd", "space_group": "Pm-3m", "lattice_lengths_A": [3.395, 3.395, 3.395], "face": "(100)", "cells_in_the_ending": 1, "outer_planes_before_relaxing": "Lu, Pd at 1.7 Å", "on_the_relaxed_bare_face": "each element's outermost atom lies at a depth of 0.0 Å for Lu and 1.5 Å for Pd", "note": "The lattice lengths are the unstrained crystal's, and the bare levels the strained film's.", "bare_work_function_eV": 3.79}, "fit": "8 cells of LuPd(100) on 7 of GeO₂(100), with [01-2] along [012], in 88.5 Å² and 232 atoms; the film is strained by +0.7% and −4.7% in the plane and +2.6% along its normal", "values": {"electron_barrier_eV": -0.31, "hole_barrier_eV": 4.06, "work_of_separation_J_per_m2": 4.22, "shortest_distance_across_A": 2.15, "interface_dipole_eV": -1.69}, "standard_errors": {"electron_barrier_eV": 0.31, "hole_barrier_eV": 0.31, "interface_dipole_eV": 0.31}, "definitions": {"electron_barrier_eV": "The substrate's conduction edge less the Fermi level.", "hole_barrier_eV": "The Fermi level less the substrate's valence edge.", "work_of_separation_J_per_m2": "The energy to part the interface into two relaxed slabs, with the film still strained.", "shortest_distance_across_A": "The shortest distance between an atom of the substrate and one of the film.", "interface_dipole_eV": "How far joining raises the film's levels against the substrate's, from where a common vacuum level puts them.", "standard_errors": "Rough allowances for tied endings, a field in a slab, charge in r²SCAN's bands or a semimetal's gap on the k-mesh. They aren't statistical, and leave out the method's own error."}, "search": ["the learned potential PET-MAD, with D3's dispersion, relaxed 32 placings of 2 pairs of endings, and has a work of separation of 4.20 J/m² for this one", "GeO₂ ends, before relaxing and in one cell of its face, in O, Ge at 0.9 Å, O at 1.7 Å, O at 2.2 Å", "LuPd ends, before relaxing and in one cell of its face, in Lu, Pd at 1.7 Å"], "other_endings": [], "bonding": "shortest distance across 2.15 Å (Lu–O, the film's atom first); contacts within 1.17 times their covalent radii and 0.7 Å of both atoms' shortest: Lu–O 22.6 per nm² at 2.15–2.66 Å, Pd–O 1.1 per nm² at 2.38 Å, Lu–Ge 3.4 per nm² at 2.85–3.00 Å", "structure": {"cell_A": [[-5.751, 4.4, 0.0], [-8.626, -8.799, 0.0], [0.0, 0.0, 44.8]], "symbols": "O Ge O O Ge O O Ge O O Ge O O Ge O O Ge O O Ge O O Ge O O Ge O O Ge O O Ge O O Ge O O Ge O O Ge O O Ge O O Ge O O Ge O O Ge O O Ge O O Ge O O Ge O O Ge O O Ge O O Ge O O Ge O O Ge O O Ge O O Ge O O Ge O O Ge O O Ge O O Ge O O Ge O O Ge O O Ge O O Ge O O Ge O O Ge O O Ge O O Ge O O Ge O O Ge O O Ge O O Ge O O Ge O O Ge O O Ge O O Ge O O Ge O O Ge O O Ge O O Ge O O Ge O O Ge O O Ge O O Ge O Pd Lu Pd Lu Pd Lu Pd Lu Pd Lu Pd Lu Pd Lu Pd Lu Pd Lu Pd Lu Pd Lu Pd Lu Pd Lu Pd Lu Pd Lu Pd Lu Pd Lu Pd Lu Pd Lu Pd Lu Pd Lu Pd Lu Pd Lu Pd Lu Pd Lu Pd Lu Pd Lu Pd Lu Pd Lu Pd Lu Pd Lu Pd Lu", "substrate_atoms": 168, "positions_from_the_learned_potential_A": [[-11.5, -2.8, 6.82], [-10.06, -2.27, 7.8], [-5.75, -5.6, 8.57], [-10.06, -3.48, 9.18], [-11.5, -4.4, 9.99], [-10.06, -0.85, 10.84], [-11.5, -3.05, 11.35], [-10.06, -2.2, 12.2], [-5.75, -5.74, 13.05], [-10.06, -3.54, 13.54], [-11.5, -4.4, 14.4], [-10.06, -0.86, 15.25], [-11.5, -3.06, 15.74], [-10.06, -2.2, 16.6], [-5.75, -5.74, 17.45], [-10.06, -3.54, 17.94], [-11.5, -4.4, 18.8], [-10.07, -0.83, 19.69], [-11.51, -3.08, 20.19], [-10.05, -2.18, 20.94], [-5.76, -5.76, 21.89], [-10.02, -3.47, 22.32], [-11.42, -4.34, 23.15], [-10.21, -2.74, 25.55], [-8.63, -2.8, 6.82], [-7.19, -2.27, 7.8], [-8.63, -1.2, 8.57], [-7.19, -3.48, 9.18], [-8.63, -4.4, 9.99], [-7.19, -0.85, 10.84], [-8.63, -3.05, 11.35], [-7.19, -2.2, 12.2], [-8.63, -1.34, 13.05], [-7.19, -3.54, 13.54], [-8.63, -4.4, 14.4], [-7.19, -0.86, 15.25], [-8.63, -3.06, 15.74], [-7.19, -2.2, 16.6], [-8.63, -1.34, 17.45], [-7.19, -3.54, 17.94], [-8.63, -4.4, 18.8], [-7.19, -0.81, 19.7], [-8.59, -3.03, 20.16], [-7.16, -2.12, 21.02], [-8.65, -1.32, 21.88], [-7.18, -3.49, 22.39], [-8.61, -4.36, 23.15], [-6.53, -1.44, 24.53], [-2.88, -2.8, 6.82], [-7.19, 2.12, 7.8], [-2.88, -1.2, 8.57], [-7.19, 0.92, 9.18], [-8.63, 0.0, 9.99], [-1.44, -0.85, 10.84], [-8.63, 1.34, 11.35], [-7.19, 2.2, 12.2], [-2.88, -1.34, 13.05], [-7.19, 0.86, 13.54], [-8.63, 0.0, 14.4], [-1.44, -0.86, 15.25], [-8.63, 1.34, 15.74], [-7.19, 2.2, 16.6], [-2.88, -1.34, 17.45], [-7.19, 0.86, 17.94], [-8.63, 0.0, 18.8], [-1.44, -0.85, 19.71], [-8.68, 1.35, 20.17], [-7.21, 2.13, 20.95], [-2.88, -1.36, 21.91], [-7.28, 0.88, 22.37], [-8.69, 0.03, 23.17], [-1.5, -0.68, 24.25], [-5.75, -2.8, 6.82], [-4.31, -2.27, 7.8], [-5.75, -1.2, 8.57], [-4.31, -3.48, 9.18], [-5.75, -4.4, 9.99], [-4.31, -0.85, 10.84], [-5.75, -3.05, 11.35], [-4.31, -2.2, 12.2], [-5.75, -1.34, 13.05], [-4.31, -3.54, 13.54], [-5.75, -4.4, 14.4], [-4.31, -0.86, 15.25], [-5.75, -3.06, 15.74], [-4.31, -2.2, 16.6], [-5.75, -1.34, 17.45], [-4.31, -3.54, 17.94], [-5.75, -4.4, 18.8], [-4.31, -0.82, 19.69], [-5.77, -3.03, 20.18], [-4.38, -2.13, 21.0], [-5.74, -1.26, 21.94], [-4.37, -3.47, 22.42], [-5.78, -4.4, 23.19], [-3.96, -0.37, 24.53], [-5.75, 1.6, 6.82], [-4.31, 2.12, 7.8], [-5.75, 3.2, 8.57], [-4.31, 0.92, 9.18], [-5.75, 0.0, 9.99], [-12.94, -5.25, 10.84], [-5.75, 1.34, 11.35], [-4.31, 2.2, 12.2], [-5.75, 3.06, 13.05], [-4.31, 0.86, 13.54], [-5.75, 0.0, 14.4], [-12.94, -5.26, 15.25], [-5.75, 1.34, 15.74], [-4.31, 2.2, 16.6], [-5.75, 3.06, 17.45], [-4.31, 0.86, 17.94], [-5.75, 0.0, 18.8], [-12.94, -5.25, 19.71], [-5.73, 1.32, 20.2], [-4.28, 2.18, 21.0], [-5.77, 2.97, 21.92], [-4.21, 1.0, 22.51], [-5.86, 0.18, 23.58], [-4.87, 3.7, 24.66], [-2.88, 1.6, 6.82], [-10.06, -6.67, 7.8], [-11.5, -5.6, 8.57], [-1.44, 0.92, 9.18], [-2.88, 0.0, 9.99], [-10.06, -5.25, 10.84], [-2.88, 1.34, 11.35], [-10.06, -6.6, 12.2], [-11.5, -5.74, 13.05], [-1.44, 0.86, 13.54], [-2.88, 0.0, 14.4], [-10.06, -5.26, 15.25], [-2.88, 1.34, 15.74], [-10.06, -6.6, 16.6], [-11.5, -5.74, 17.45], [-1.44, 0.86, 17.94], [-2.88, 0.0, 18.8], [-10.06, -5.24, 19.69], [-2.84, 1.32, 20.21], [-10.04, -6.57, 20.99], [-11.47, -5.7, 21.88], [-1.39, 0.95, 22.52], [-2.86, -0.05, 23.11], [-10.74, -6.41, 25.42], [-8.63, -7.2, 6.82], [-7.19, -6.67, 7.8], [-8.63, -5.6, 8.57], [-12.94, -3.48, 9.18], [-8.63, -8.8, 9.99], [-7.19, -5.25, 10.84], [-8.63, -7.45, 11.35], [-7.19, -6.6, 12.2], [-8.63, -5.74, 13.05], [-12.94, -3.54, 13.54], [0.0, 0.0, 14.4], [-7.19, -5.26, 15.25], [-8.63, -7.46, 15.74], [-7.19, -6.6, 16.6], [-8.63, -5.74, 17.45], [-12.94, -3.54, 17.94], [0.0, 0.0, 18.8], [-7.19, -5.25, 19.69], [-8.63, -7.48, 20.21], [-7.19, -6.58, 20.98], [-8.61, -5.73, 21.88], [-13.0, -3.52, 22.48], [-5.75, 4.24, 23.14], [-7.68, -6.72, 25.56], [-10.84, -6.08, 37.98], [-8.87, -4.71, 36.46], [-10.84, -6.08, 34.64], [-8.86, -4.7, 32.93], [-10.84, -6.07, 31.19], [-8.86, -4.69, 29.53], [-10.91, -5.97, 27.89], [-9.02, -4.93, 25.94], [-5.45, 3.27, 37.98], [-12.1, -4.16, 36.46], [-5.45, 3.27, 34.64], [-12.1, -4.15, 32.93], [-5.45, 3.27, 31.19], [-12.12, -4.16, 29.54], [-5.48, 3.19, 27.77], [-12.03, -3.99, 25.88], [-2.94, -0.58, 37.98], [-9.59, -8.01, 36.46], [-2.94, -0.58, 34.64], [-9.58, -8.0, 32.93], [-2.93, -0.57, 31.19], [-9.59, -8.02, 29.48], [-2.85, -0.61, 27.74], [-9.47, -8.08, 25.97], [-6.17, -0.03, 37.98], [-4.19, 1.34, 36.46], [-6.17, -0.03, 34.64], [-4.19, 1.35, 32.93], [-6.17, -0.02, 31.19], [-4.18, 1.32, 29.41], [-6.1, 0.11, 27.68], [-4.15, 1.64, 25.67], [-9.41, 0.52, 37.98], [-7.43, 1.89, 36.46], [-9.4, 0.52, 34.64], [-7.43, 1.9, 32.93], [-9.4, 0.52, 31.19], [-7.44, 1.88, 29.44], [-9.36, 0.53, 27.46], [-7.42, 1.89, 25.86], [-6.89, -3.33, 37.98], [-4.91, -1.96, 36.46], [-6.89, -3.33, 34.64], [-4.91, -1.95, 32.93], [-6.89, -3.32, 31.19], [-4.91, -1.95, 29.41], [-7.04, -3.4, 27.62], [-4.99, -1.78, 25.96], [-10.13, -2.78, 37.98], [-8.15, -1.41, 36.46], [-10.12, -2.78, 34.64], [-8.15, -1.4, 32.93], [-10.12, -2.77, 31.19], [-8.12, -1.37, 29.36], [-10.15, -2.81, 27.96], [-8.26, -1.61, 25.76], [-7.61, -6.63, 37.98], [-5.63, -5.26, 36.46], [-7.61, -6.63, 34.64], [-5.63, -5.25, 32.93], [-7.61, -6.62, 31.19], [-5.6, -5.19, 29.5], [-7.54, -6.59, 27.99], [-5.73, -5.31, 26.03]], "relaxed_positions_A": [[-11.5, -2.8, 6.82], [-10.06, -2.27, 7.8], [-5.75, -5.6, 8.57], [-10.06, -3.48, 9.18], [-11.5, -4.4, 9.99], [-10.06, -0.85, 10.84], [-11.5, -3.05, 11.35], [-10.06, -2.2, 12.2], [-5.75, -5.74, 13.05], [-10.06, -3.54, 13.54], [-11.5, -4.4, 14.4], [-10.06, -0.86, 15.25], [-11.5, -3.06, 15.74], [-10.06, -2.2, 16.6], [-5.75, -5.74, 17.45], [-10.06, -3.54, 17.94], [-11.5, -4.4, 18.8], [-10.06, -0.87, 19.63], [-11.5, -3.08, 20.15], [-10.04, -2.18, 20.93], [-5.75, -5.75, 21.85], [-10.02, -3.45, 22.31], [-11.44, -4.3, 23.14], [-10.12, -2.63, 25.59], [-8.63, -2.8, 6.82], [-7.19, -2.27, 7.8], [-8.63, -1.2, 8.57], [-7.19, -3.48, 9.18], [-8.63, -4.4, 9.99], [-7.19, -0.85, 10.84], [-8.63, -3.05, 11.35], [-7.19, -2.2, 12.2], [-8.63, -1.34, 13.05], [-7.19, -3.54, 13.54], [-8.63, -4.4, 14.4], [-7.19, -0.86, 15.25], [-8.63, -3.06, 15.74], [-7.19, -2.2, 16.6], [-8.63, -1.34, 17.45], [-7.19, -3.54, 17.94], [-8.63, -4.4, 18.8], [-7.19, -0.84, 19.64], [-8.6, -3.06, 20.13], [-7.14, -2.16, 21.0], [-8.61, -1.32, 21.78], [-7.19, -3.51, 22.41], [-8.63, -4.36, 23.18], [-6.49, -0.86, 24.6], [-2.88, -2.8, 6.82], [-7.19, 2.12, 7.8], [-2.88, -1.2, 8.57], [-7.19, 0.92, 9.18], [-8.63, 0.0, 9.99], [-1.44, -0.85, 10.84], [-8.63, 1.34, 11.35], [-7.19, 2.2, 12.2], [-2.88, -1.34, 13.05], [-7.19, 0.86, 13.54], [-8.63, 0.0, 14.4], [-1.44, -0.86, 15.25], [-8.63, 1.34, 15.74], [-7.19, 2.2, 16.6], [-2.88, -1.34, 17.45], [-7.19, 0.86, 17.94], [-8.63, 0.0, 18.8], [-1.44, -0.86, 19.7], [-8.66, 1.34, 20.2], [-7.22, 2.14, 21.04], [-2.92, -1.33, 21.93], [-7.23, 0.91, 22.51], [-8.65, -0.08, 23.19], [-1.56, -0.61, 24.25], [-5.75, -2.8, 6.82], [-4.31, -2.27, 7.8], [-5.75, -1.2, 8.57], [-4.31, -3.48, 9.18], [-5.75, -4.4, 9.99], [-4.31, -0.85, 10.84], [-5.75, -3.05, 11.35], [-4.31, -2.2, 12.2], [-5.75, -1.34, 13.05], [-4.31, -3.54, 13.54], [-5.75, -4.4, 14.4], [-4.31, -0.86, 15.25], [-5.75, -3.06, 15.74], [-4.31, -2.2, 16.6], [-5.75, -1.34, 17.45], [-4.31, -3.54, 17.94], [-5.75, -4.4, 18.8], [-4.31, -0.85, 19.65], [-5.75, -3.11, 20.13], [-4.39, -2.18, 21.02], [-5.75, -1.37, 21.84], [-4.32, -3.5, 22.42], [-5.74, -4.38, 23.21], [-3.99, -0.11, 24.64], [-5.75, 1.6, 6.82], [-4.31, 2.12, 7.8], [-5.75, 3.2, 8.57], [-4.31, 0.92, 9.18], [-5.75, 0.0, 9.99], [-12.94, -5.25, 10.84], [-5.75, 1.34, 11.35], [-4.31, 2.2, 12.2], [-5.75, 3.06, 13.05], [-4.31, 0.86, 13.54], [-5.75, 0.0, 14.4], [-12.94, -5.26, 15.25], [-5.75, 1.34, 15.74], [-4.31, 2.2, 16.6], [-5.75, 3.06, 17.45], [-4.31, 0.86, 17.94], [-5.75, 0.0, 18.8], [-12.95, -5.26, 19.68], [-5.76, 1.34, 20.2], [-4.31, 2.18, 21.02], [-5.78, 3.04, 21.95], [-4.31, 0.99, 22.5], [-5.84, 0.76, 23.92], [-4.98, 4.2, 24.75], [-2.88, 1.6, 6.82], [-10.06, -6.67, 7.8], [-11.5, -5.6, 8.57], [-1.44, 0.92, 9.18], [-2.88, 0.0, 9.99], [-10.06, -5.25, 10.84], [-2.88, 1.34, 11.35], [-10.06, -6.6, 12.2], [-11.5, -5.74, 13.05], [-1.44, 0.86, 13.54], [-2.88, 0.0, 14.4], [-10.06, -5.26, 15.25], [-2.88, 1.34, 15.74], [-10.06, -6.6, 16.6], [-11.5, -5.74, 17.45], [-1.44, 0.86, 17.94], [-2.88, 0.0, 18.8], [-10.06, -5.26, 19.65], [-2.87, 1.32, 20.2], [-10.06, -6.56, 20.99], [-11.5, -5.68, 21.85], [-1.47, 1.0, 22.49], [-2.94, -0.02, 23.16], [-10.63, -6.15, 25.55], [-8.63, -7.2, 6.82], [-7.19, -6.67, 7.8], [-8.63, -5.6, 8.57], [-12.94, -3.48, 9.18], [-8.63, -8.8, 9.99], [-7.19, -5.25, 10.84], [-8.63, -7.45, 11.35], [-7.19, -6.6, 12.2], [-8.63, -5.74, 13.05], [-12.94, -3.54, 13.54], [0.0, 0.0, 14.4], [-7.19, -5.26, 15.25], [-8.63, -7.46, 15.74], [-7.19, -6.6, 16.6], [-8.63, -5.74, 17.45], [-12.94, -3.54, 17.94], [0.0, 0.0, 18.8], [-7.19, -5.28, 19.64], [-8.64, -7.48, 20.18], [-7.19, -6.59, 20.98], [-8.62, -5.72, 21.86], [-12.99, -3.5, 22.4], [-5.82, 4.38, 23.16], [-7.5, -6.4, 25.67], [-10.73, -5.85, 38.01], [-8.76, -4.48, 36.49], [-10.73, -5.85, 34.67], [-8.75, -4.47, 32.96], [-10.73, -5.85, 31.22], [-8.72, -4.45, 29.57], [-10.74, -5.73, 28.02], [-8.88, -4.63, 26.08], [-5.34, 3.49, 38.01], [-11.99, -3.93, 36.49], [-5.34, 3.5, 34.67], [-11.99, -3.92, 32.96], [-5.34, 3.5, 31.22], [-12.0, -3.93, 29.58], [-5.33, 3.42, 27.83], [-11.92, -3.85, 25.91], [-2.83, -0.36, 38.01], [-9.47, -7.78, 36.49], [-2.82, -0.35, 34.67], [-9.47, -7.77, 32.96], [-2.82, -0.35, 31.22], [-9.48, -7.8, 29.52], [-2.75, -0.3, 27.82], [-9.27, -7.76, 25.97], [-6.06, 0.19, 38.01], [-4.08, 1.57, 36.49], [-6.06, 0.2, 34.67], [-4.08, 1.58, 32.96], [-6.06, 0.2, 31.22], [-4.09, 1.54, 29.55], [-5.96, 0.35, 27.81], [-3.85, 1.63, 26.12], [-9.3, 0.74, 38.01], [-7.32, 2.12, 36.49], [-9.29, 0.75, 34.67], [-7.31, 2.12, 32.96], [-9.29, 0.75, 31.22], [-7.35, 2.1, 29.49], [-9.3, 0.76, 27.39], [-7.3, 2.27, 26.05], [-6.78, -3.1, 38.01], [-4.8, -1.73, 36.49], [-6.78, -3.1, 34.67], [-4.8, -1.72, 32.96], [-6.78, -3.1, 31.22], [-4.8, -1.74, 29.42], [-6.9, -3.13, 27.58], [-4.99, -1.63, 25.96], [-10.01, -2.55, 38.01], [-8.04, -1.18, 36.49], [-10.01, -2.55, 34.67], [-8.03, -1.17, 32.96], [-10.01, -2.55, 31.22], [-8.02, -1.13, 29.37], [-10.04, -2.63, 28.01], [-8.23, -1.33, 25.78], [-7.5, -6.4, 38.01], [-5.52, -5.03, 36.49], [-7.5, -6.4, 34.67], [-5.52, -5.02, 32.96], [-7.49, -6.4, 31.22], [-5.49, -4.97, 29.52], [-7.49, -6.44, 28.05], [-5.65, -5.14, 26.09]], "largest_force_eV_per_A": 0.085}, "notes_on_the_results": {"warnings": ["The Fermi level has reached r²SCAN's own conduction band, whose carriers hold it back, so the barriers are less sure. The edges are read just behind the relaxed atoms.", "A negative barrier's size isn't reliable, since the edges were corrected after the charge had settled, and the k-mesh misses the band's extremum. It means that there is little or no barrier, and that the other is about the gap.", "The joined cell has rearranged, moving an atom of O in GeO₂ by 2.3 Å, and another search could end elsewhere.", "The crystals have begun to react or mix, and the values include that. These atoms have lost at least half of their shortest bonds to their own crystal, and are bonded to the other: 5 O of GeO₂ (from Ge to Lu).", "Relaxation hadn't settled in the joined cell (0.09 eV/Å)."]}, "run_times": ["structure search with the learned potential PET-MAD and D3 (232 atoms): 833 s on 16 vCPUs (AMD EPYC).", "r²SCAN+rVV10 potentials and edges of a bulk crystal in our DFT code (6 atoms): 4 s on 16 vCPUs (AMD EPYC).", "HSE06 band edges of a bulk crystal in our DFT code (6 atoms): 5 s on 16 vCPUs (AMD EPYC).", "r²SCAN+rVV10 relaxation of a slab in our DFT code, 4 runs (64 to 232 atoms): 299 to 5,623 s each on 16 vCPUs (Intel Xeon).", "r²SCAN+rVV10 single point of a slab in our DFT code (232 atoms): 2,289 s on 60 vCPUs (Intel Xeon).", "r²SCAN+rVV10 relaxation of a slab in our DFT code (168 atoms): 278 s on 16 vCPUs (Intel Xeon).", "r²SCAN+rVV10 single point of a slab in our DFT code (168 atoms): 168 s on 60 vCPUs (Intel Xeon).", "r²SCAN+rVV10 single point of a slab in our DFT code (64 atoms): 502 s on 16 vCPUs (Intel Xeon)."]}